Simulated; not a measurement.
{"formula": "NaCrPo2", "space_group": "P-3m1", "property": "magnetic ground state among collinear orders", "method": {"name": "r²SCAN+rVV10", "program": "dft", "known_error": "On metals of V to Ni other than oxides and halides in our tests, it told rightly whether a magnet has a net moment or is an antiferromagnet in 82 of 96, made strong magnets' net moments 14% too large on average, and gave moments to 13 of 22 that have no magnetic order."}, "notes": ["The moments are spins alone, and a site's is that within a sphere whose radius is about 0.4 of its atom's shortest bond.", "The values with spin–orbit coupling rest on a further run, with no atom moved and the spins started along c. All the others leave it out.", "The polarisation is averaged over about 0.1 eV.", "Nearly all the compounds of Po from which the hull is built are copies of like elements' compounds, so a missing competing phase is likelier than usual.", "In our tests, without rVV10, r²SCAN made most magnetic metals' net moments too large, a few by over half. A weak moment can be several times too large, and even a large one may not be real."], "caution": "Some of these results are doubtful; see the notes after them.", "structure": {"cell": {"a": 4.19, "c": 7.459}, "sites": [["Na", "1a", 0, 0, 0], ["Cr", "1b", 0, 0, 0.5], ["Po", "2d", "1/3", "2/3", 0.2946]], "relaxed_in": "r²SCAN+rVV10", "starting_structure": "a guess, made by putting other elements into another crystal's structure, with its cell estimated from like compounds, by learned potentials and a fit to DFT's volumes"}, "values": {"magnetic_order": "ferromagnetic", "kind_of_order_is_decided_in_this_method": false, "net_moment_μB_per_formula_unit": 3.0, "magnetisation_T": 0.31, "site_moments_μB": {"Cr": 3.39, "Po": -0.17}, "spin_polarisation_at_fermi_level_percent": 99, "whole_band_gap_of_the_insulating_spin_eV": 1.59, "with_spin_orbit": {"sizes_of_spin_moments_μB": {"Cr": 3.5, "Po": 0.15}, "net_spin_moment_μB_per_formula_unit": 3.22}, "without_it_on_the_same_k_points": {"sizes_of_spin_moments_μB": {"Cr": 3.39, "Po": 0.17}, "net_spin_moment_μB_per_formula_unit": 3.0}, "list_of_orders": [{"order": "parallel spins", "energy_meV_per_magnetic_atom": 0}, {"order": "spins opposed in none of the Cr–Cr pairs at 4.19 Å, none at 7.26 Å and all at 7.46 Å", "energy_meV_per_magnetic_atom": 0.3}, {"order": "spins opposed in 1/3 of the Cr–Cr pairs at 4.19 Å, 2/3 at 7.26 Å and all at 7.46 Å", "energy_meV_per_magnetic_atom": 30}, {"order": "spins opposed in 2/3 of the Cr–Cr pairs at 4.19 Å, 1/3 at 7.26 Å and all at 7.46 Å", "energy_meV_per_magnetic_atom": 64}]}, "ground_state": {"method": "r²SCAN+rVV10", "program": "dft", "energy_above_hull_meV_per_atom": 0}, "notes_on_the_results": {"notes": ["By their coarse meshes of k-points, the list's energies can be several meV off.", "The magnetic order is undecided, since the lowest states are too close to rank with confidence. One of them has opposed spins and no net moment, and the values are for another.", "This is the lowest state found from 11 collinear starts. The list's distances and energies, per Cr, are from rougher runs with fewer k-points, on the structure relaxed from parallel spins. With the full k-points, and relaxed only where that promised a gain, the best other state lies 0.8 meV per Cr higher. The list leaves out further states, from +65 up.", "It is a half-metal, with its gap in the minority spin.", "Spin–orbit coupling takes the ground state's density of states at the Fermi level from 0.12 to 0.35 per eV per atom."]}}